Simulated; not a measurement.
{"formula": "Cu4Ga3AlSe8", "space_group": "P1", "property": "band gap", "method": {"name": "HSE06, without phonons or spin–orbit coupling, but for the values that name the coupling", "program": "dft", "known_error": "In our tests on 80 compounds of Cu or Ag, HSE06 missed the measured gap by 0.35 eV on average, and was usually too narrow."}, "notes": ["Whether the gap is direct is left open, since the calculated cell is nearly 2 copies of a smaller one, whose bands it folds together."], "values": {"band_gap_eV": 1.56, "gap_type": null, "least_direct_gap_eV": null, "band_gap_with_spin_orbit_eV": 1.53}, "structure": {"cell": {"a": 5.605, "b": 6.813, "c": 10.452, "alpha": 89.42, "beta": 74.45, "gamma": 65.71}, "sites": [["Cu", "1a", 0, 0, 0], ["Cu", "1a", 0.1232, 0.1251, 0.6245], ["Cu", "1a", 0.4986, 0.4992, 0.4999], ["Cu", "1a", 0.6257, 0.624, 0.1252], ["Ga", "1a", 0.3736, 0.3749, 0.8749], ["Ga", "1a", 0.7487, 0.7499, 0.7501], ["Ga", "1a", 0.8751, 0.8743, 0.3748], ["Al", "1a", 0.2499, 0.2493, 0.2497], ["Se", "1a", 0.0655, 0.812, 0.5624], ["Se", "1a", 0.1893, 0.9377, 0.1865], ["Se", "1a", 0.3076, 0.0626, 0.812], ["Se", "1a", 0.435, 0.1882, 0.4369], ["Se", "1a", 0.5621, 0.3117, 0.0637], ["Se", "1a", 0.688, 0.4356, 0.6857], ["Se", "1a", 0.8131, 0.5594, 0.3124], ["Se", "1a", 0.9346, 0.6895, 0.9395]], "relaxed_in": "r²SCAN", "starting_structure": "a guess, made by putting other elements into another crystal's structure, and relaxing or resizing it with learned potentials"}, "ground_state": {"method": "r²SCAN", "program": "dft", "energy_above_hull_meV_per_atom": 1, "band_gap_eV": 0.77, "magnetic_order": "none"}, "notes_on_the_results": {"notes": ["The gap with spin–orbit coupling is HSE06's, less the 0.03 eV that the coupling takes from the gap in r²SCAN on this structure."]}, "run_times": {"this_property": ["HSE06 single point with band energies (16 atoms, 60 k-points, bands at 3 k-points): 74 s on 32 vCPUs (AMD EPYC).", "r²SCAN+SOC single point with band energies (16 atoms, 60 k-points, with a search for the band edges over many further k-points): 2.3 min on 16 vCPUs (AMD EPYC).", "Together these used 76 vCPU-minutes.", "Of these, the runs added for a study of the band edges with spin–orbit coupling (methods run: r²SCAN+SOC) used 37 vCPU-minutes.", "A calculation may also rest on runs that weren't added for it."]}}